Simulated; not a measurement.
{"property": "nucleation of a metal on a surface: a small cluster, flat against heaped", "metal": "In", "atoms": 4, "substrate": "bare cubic TaN(100), distorted", "series": ["In clusters on bare cubic TaN(100), distorted, by the number of atoms", "Clusters of 4 atoms on bare cubic TaN(100), distorted, by the metal", "Clusters of 4 In atoms, by the substrate"], "slab": "The slab was cut from the bulk crystal, with 3 atomic layers. The lowest is held at the bulk's places. Its cell has 96 atoms. Real cubic TaN has vacancies. This perfect, thin slab distorts, which in r²SCAN+rVV10 lifts one top N in four and lowers the energy by about 0.17 eV for each top Ta. That pattern is this cell's, not a measured one, and another functional or an adsorbate can change it. ", "method": "Plane-wave PAW DFT, with a dipole correction, a 3×3 k-mesh and 0.15 eV of Gaussian smearing, from which the energies are extrapolated to none. PBEsol (cutoff 510 eV) chose the structures. r²SCAN+rVV10 (510 eV) and RPBE (510 eV) relaxed those again wherever they give a value, with no wider search. All are on r²SCAN+rVV10's lattice. In the DFT code each final energy had a search for lower electronic states with collinear spins, which doesn't try every magnetic order. There is no spin–orbit, zero-point or thermal term, and no vibrations were calculated. The free atom is in each method's lowest state, which needn't be the real atom's.", "search": "The learned potentials PET-MAD-S v1.6.0 and PET-OMat-S v1.0.0 (with D3) and a third one relaxed 490 random, grown and altered starts, and any that split or came within 4.3 Å of its periodic image was dropped. PBEsol at 450 eV on a 2×2 k-mesh shifted off Γ began to relax 17 of their low structures, and went on with 8, of which 2 had the full settings. A potential also chose some of the relaxations' steps, but every structure here ends on DFT's own forces (at most 0.06 eV/Å, or 0.08 in the other relaxed methods).", "definitions": "A cluster is heaped if an atom sits on top of others, or stands over 1.2 Å above one and clearly further from the slab, so an upright one counts. Any other is called flat, and can be tilted, puckered or even three-dimensional. Either may be a saddle. One under which a bond of the slab has parted counts apart, as reacted. Reactions, alloying and defects weren't searched for. But for their difference, the energies are of the lower of flat and heaped, and a positive binding is a gain.", "known_errors": "This method missed our own marks against measurements. In r²SCAN+rVV10, dimers' binding on metals had a median error of 47% (0.09 eV; always guessing the measured median gives 34%), too strong in 6 of 14, with the right sign in 10 of 11 changes over 0.1 eV. Lone atoms' binding, nearly all on metals, had a median error of 26% (0.53 eV; always guessing the measured median gives 15%), too strong in 21 of 26, with the right sign in 48 of 62 changes over 0.1 eV. Whether the flat cluster of six is the lower gave the observed wetting in 50 of 59 pairs, and wrongly said 'wets' in 9 and 'does not wet' in 0, while guessing that metals alone are wetted gets 50. No nitride, silica or passivated face was among these. A search of twice the effort from another seed, on 25 random pairs of this sort, ended over 0.1 eV lower for 8 of 129 structures and as much higher for 1 (by at most 1.2 eV, or 11% of that one's binding against free atoms). It found 6 forms that the first hadn't, and missed 3. With a denser mesh (and a metal one layer thicker) or a wider sheet, the binding per atom of 12 clusters of four against free atoms moved by at most 0.09 eV (2%). Heaped less flat moved by at most 0.11 eV (10% of its mean size), but for one case whose new search missed the lowest heap, by 2.0 eV.", "doubts": ["Some of these results are doubtful; see the notes after them."], "energies_eV": {"heaped less flat, for the whole cluster (positive if flat is lower)": {"PBEsol": 0.84, "RPBE": 0.49}, "binding per atom, against lone adatoms": {"PBEsol": 0.29, "r²SCAN+rVV10": 0.22, "RPBE": 0.23}, "binding of the last atom, against a lone adatom": {"PBEsol": 0.4, "r²SCAN+rVV10": 0.17, "RPBE": 0.27}, "binding per atom, against free atoms": {"PBEsol": 2.72, "r²SCAN+rVV10": 2.68, "RPBE": 1.87}, "binding against two clusters, of 2 and 2 atoms": {"PBEsol": 0.27, "r²SCAN+rVV10": 0.32, "RPBE": 0.14}}, "agreement_on_the_sign": {"heaped less flat, for the whole cluster (positive if flat is lower)": "all 2 methods agree", "binding per atom, against lone adatoms": "all 3 methods agree"}, "changes_of_form": ["In r²SCAN+rVV10 the heaped cluster became flat.", "Of the heaped structures that PBEsol followed, 3 became flat. So the one that is given may be barely stable, or a saddle."], "structures_in_PBEsol": {"surface_cell_ang": [[12.41, 0.0], [0.0, 12.41]], "flat": {"shape": "planar", "raised_atoms": 0, "distances_between_neighbours_ang": [3.09, 3.12, 3.15, 3.19], "each_atom's_nearest_in_the_slab_ang": ["N 2.42", "N 2.43", "N 2.46", "N 2.44"], "heights_over_the_clean_slab's_highest_atom_but_H_ang": [2.07, 2.09, 2.21, 2.18], "largest_move_of_a_slab_atom_but_H_ang": 0.26, "bader_charge_e": 0.23, "atoms'_Hirshfeld_moments_muB": [0.0, 0.0, 0.0, 0.0], "moment_of_the_cell_muB": 0.0, "work_function_eV": 3.87, "binding_within_the_cluster_lifted_off_and_frozen_eV": 5.37, "binding_of_that_frozen_cluster_to_the_slab_eV": 5.53, "distance_to_its_periodic_image_ang": 9.2, "atoms_from_its_middle_ang": ["In -1.55 1.57 -0.07", "In -1.59 -1.58 -0.05", "In 1.60 -1.55 0.07", "In 1.54 1.57 0.04"], "nearest_slab_atoms_ang": ["N -1.55 1.58 -2.49", "N -1.61 -1.53 -2.48", "N 1.48 1.58 -2.40", "N 1.62 -1.52 -2.38", "Ta 0.03 -0.06 -2.45", "Ta -3.24 0.11 -2.49", "Ta 0.05 -3.05 -2.50", "Ta -3.22 3.08 -2.49", "Ta -3.19 -3.15 -2.50", "Ta 3.09 0.11 -2.51", "Ta 3.03 3.11 -2.50", "Ta 3.05 -3.14 -2.50", "Ta 0.03 3.25 -2.51"]}, "heaped": {"shape": "three-dimensional", "raised_atoms": 1, "distances_between_neighbours_ang": [2.81, 2.85, 2.86, 3.89], "each_atom's_nearest_in_the_slab_ang": ["N 2.46", "N 2.87, Ta 2.89, N 2.92, Ta 3.19", "N 2.44", "Ta 4.04"], "heights_over_the_clean_slab's_highest_atom_but_H_ang": [2.06, 2.29, 2.04, 3.69], "largest_move_of_a_slab_atom_but_H_ang": 0.15, "bader_charge_e": 0.14, "atoms'_Hirshfeld_moments_muB": [0.0, 0.0, 0.0, 0.0], "moment_of_the_cell_muB": 0.0, "work_function_eV": 3.85, "binding_within_the_cluster_lifted_off_and_frozen_eV": 4.96, "binding_of_that_frozen_cluster_to_the_slab_eV": 5.09, "distance_to_its_periodic_image_ang": 8.5, "atoms_from_its_middle_ang": ["In -1.33 -1.94 -0.46", "In 2.47 0.04 -0.23", "In -1.18 1.95 -0.48", "In 0.04 -0.05 1.17"], "nearest_slab_atoms_ang": ["N -0.94 1.56 -2.88", "N -1.00 -1.51 -2.86", "N 2.21 -1.55 -2.60", "Ta 3.66 0.08 -2.86", "N 2.11 1.62 -2.65", "Ta -2.60 -3.14 -2.86", "Ta -2.62 3.08 -2.84", "Ta 0.63 -0.06 -2.83", "Ta 0.67 3.24 -2.88", "Ta 0.68 -3.04 -2.88", "Ta -2.65 0.12 -2.86"]}}, "lone_adatom": {"binding_against_the_free_atom_eV": {"PBEsol": 2.43, "r²SCAN+rVV10": 2.46, "RPBE": 1.64}, "in_PBEsol": {"each_atom's_nearest_in_the_slab_ang": ["N 2.33"], "heights_over_the_clean_slab's_highest_atom_but_H_ang": [1.93], "largest_move_of_a_slab_atom_but_H_ang": 0.18, "bader_charge_e": 0.03, "atoms'_Hirshfeld_moments_muB": [0.0], "moment_of_the_cell_muB": 0.0, "work_function_eV": 3.62}}, "free_atom's_unpaired_electrons": {"PBEsol": 1.0, "r²SCAN+rVV10": 1.0, "RPBE": 1.0}, "clean_slab_in_PBEsol": {"work_function_eV": 3.39}, "other_runs": "Those of the lone adatom, the clean slab and the other references are in this pair's record of two atoms, and each smaller cluster's in its own.", "notes_on_the_results": {"doubts": ["The clean slab is magnetic in r²SCAN+rVV10, which may be an artefact, and the energies there include whatever of that magnetism the metal quenches."]}, "run_times": ["relaxations with a learned potential, and not DFT, 5 runs (100 atoms): 1 to 16 s each on one shared H100.", "search for a cluster's structures on the learned potential PET-MAD-S v1.6.0 (100 atoms): 472 s on 8 vCPUs (AMD EPYC).", "search for a cluster's structures on the learned potential PET-OMat-S v1.0.0 (100 atoms): 499 s on 8 vCPUs (AMD EPYC).", "PBEsol points of a first look at a cluster, in the DFT code, 6 runs (100 atoms): 102 to 256 s each on 8 vCPUs (AMD EPYC, AMD EPYC 9755).", "PBEsol points of a first look at a cluster (first steps chosen on PET-MAD-S v1.6.0, corrected to them), in the DFT code, 5 runs (100 atoms): 121 to 266 s each on 8 vCPUs (AMD EPYC, Intel Xeon).", "PBEsol points of a first look at a cluster (first steps chosen on PET-OMat-S v1.0.0, corrected to them), in the DFT code, 6 runs (100 atoms): 136 to 218 s each on 8 vCPUs (AMD EPYC, AMD EPYC 9755).", "PBEsol points that relax a cluster (first steps chosen on PET-MAD-S v1.6.0, corrected to them), in the DFT code, 4 runs (100 atoms): 304 to 519 s each on 8 vCPUs (AMD EPYC, AMD EPYC 9755).", "PBEsol points that relax a cluster (first steps chosen on PET-OMat-S v1.0.0, corrected to them), in the DFT code, 4 runs (100 atoms): 142 to 1,012 s each on 8 vCPUs (Intel Xeon).", "PBEsol points that relax a cluster, with the search for lower states (first steps chosen on PET-MAD-S v1.6.0, corrected to them), in the DFT code (100 atoms): 785 s on 32 vCPUs (Intel Xeon).", "PBEsol points that relax a cluster, with the search for lower states (first steps chosen on PET-OMat-S v1.0.0, corrected to them), in the DFT code (100 atoms): 873 s on 32 vCPUs (AMD EPYC).", "r²SCAN+rVV10 points that relax a cluster, with the search for lower states (first steps chosen on PET-MAD-S v1.6.0, corrected to them), in the DFT code (100 atoms): 6,312 s on 32 vCPUs (Intel Xeon).", "RPBE points that relax a cluster, with the search for lower states (first steps chosen on PET-MAD-S v1.6.0, corrected to them), in the DFT code (100 atoms): 4,198 s on 32 vCPUs (Intel Xeon).", "PBEsol single points of a cluster lifted off its slab, with the search for lower states, in the DFT code, 2 runs (4 atoms): 31 to 58 s each on 8 vCPUs (AMD EPYC 9755).", "r²SCAN+rVV10 points that relax a cluster, with the search for lower states (first steps chosen on PET-OMat-S v1.0.0, corrected to them), in the DFT code (100 atoms): 5,259 s on 32 vCPUs (AMD EPYC).", "RPBE points that relax a cluster, with the search for lower states (first steps chosen on PET-OMat-S v1.0.0, corrected to them), in the DFT code (100 atoms): 1,388 s on 32 vCPUs (AMD EPYC)."]}